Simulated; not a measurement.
{"material": "amorphous Si₄₉Al₄₅Ti₆ oxynitride with 36% N", "family": "silicate, aluminate and oxynitride glasses", "design": {"Al": 45, "Mg": 0, "Sr": 0, "La": 0, "Y": 0, "Sc": 0, "Ta": 0, "Ti": 6, "nitrogen": 36}, "nominal_atomic_percent": {"Si": 19.57, "Al": 17.97, "Ti": 2.4, "O": 38.44, "N": 21.62}, "method": "One small cell of this glass, which a learned potential quenched from the melt. r²SCAN in the DFT code relaxed the atoms without spin, in a cell whose volume the potential had set, and HSE06 was run on the result. A gap lies between a cell's highest filled and lowest empty levels at Γ, so tail and defect states count. The formation energy is from the elements' crystals and O₂ and N₂ molecules, with no correction. The quench is many orders of magnitude faster than any real melt's, and the glass has no hydrogen or pores, so a deposited film may be denser or lighter. This composition may crystallise, unmix or lose nitrogen when it is really melted.", "check_against_measurements": "None of these values has been checked against measurements.", "atoms_in_the_cell": {"Al": 14, "N": 18, "O": 30, "Si": 16, "Ti": 2}, "shows_crystalline_order": false, "formation_energy_ev_per_atom": -2.26, "r2scan_gap_ev": 2.926, "hse06_gap_ev": 4.085, "relaxation": {"converged": true, "steps": 8, "energy_change_ev": -0.133, "largest_force_left_ev_per_angstrom": 0.024}, "structure_from_the_learned_potential": {"cubic_cell_side_angstrom": 9.887, "positions_angstrom": {"Al": [[5.587, 2.563, 2.934], [6.848, 7.37, 1.527], [5.849, 4.582, 8.187], [1.455, 7.478, 7.515], [8.714, 2.199, 2.099], [4.024, 6.876, 9.666], [7.961, 5.452, 3.142], [6.695, 1.846, 9.585], [4.155, 3.75, 0.097], [2.189, 6.458, 2.329], [8.421, 6.656, 8.105], [4.635, 5.248, 2.641], [3.21, 9.835, 8.092], [8.237, 8.934, 6.775]], "N": [[8.196, 7.076, 4.124], [0.793, 2.368, 7.918], [6.239, 8.787, 2.962], [1.951, 0.33, 9.512], [0.997, 5.297, 1.554], [0.937, 7.99, 1.642], [8.662, 3.691, 3.151], [8.974, 0.395, 2.7], [5.466, 6.766, 5.07], [1.995, 1.216, 5.012], [2.446, 3.166, 0.185], [4.148, 1.366, 3.113], [0.697, 8.593, 4.456], [6.931, 1.618, 1.579], [2.626, 6.625, 6.313], [3.07, 6.01, 3.874], [3.514, 8.761, 4.565], [9.492, 7.449, 6.741]], "O": [[1.736, 0.393, 2.59], [1.909, 3.088, 2.899], [2.032, 9.118, 6.894], [5.268, 4.398, 6.594], [6.739, 2.202, 4.283], [2.341, 7.618, 9.236], [9.789, 6.726, 9.208], [7.345, 5.382, 8.269], [8.057, 2.308, 8.615], [8.795, 2.812, 5.988], [5.999, 0.35, 9.098], [5.559, 3.094, 9.123], [4.414, 5.287, 9.031], [8.409, 6.329, 1.521], [7.315, 8.139, 8.101], [3.524, 1.521, 7.428], [7.358, 4.758, 4.993], [7.688, 8.81, 0.869], [6.27, 5.968, 2.499], [5.695, 7.501, 0.145], [9.065, 0.457, 7.09], [2.24, 3.936, 5.68], [5.065, 4.175, 4.025], [7.022, 9.009, 5.568], [3.54, 8.776, 1.335], [0.217, 2.509, 0.888], [4.455, 8.498, 8.202], [0.522, 5.798, 4.745], [4.822, 3.728, 1.711], [3.667, 6.202, 1.413]], "Si": [[6.732, 7.891, 4.462], [2.092, 8.835, 0.557], [5.964, 8.679, 8.877], [3.767, 7.145, 5.089], [7.433, 9.88, 2.068], [0.433, 9.292, 2.889], [7.955, 3.201, 4.641], [1.399, 3.661, 1.443], [1.394, 1.962, 9.468], [2.057, 5.445, 5.202], [5.752, 5.031, 5.24], [9.619, 7.223, 5.018], [2.486, 1.652, 3.423], [2.032, 9.411, 5.243], [0.02, 6.532, 0.924], [9.069, 2.017, 7.416]], "Ti": [[2.193, 2.352, 6.559], [4.328, 9.428, 2.934]]}}, "structure_relaxed_by_dft": {"cubic_cell_side_angstrom": 9.887, "positions_angstrom": {"Al": [[5.579, 2.557, 2.976], [6.855, 7.353, 1.487], [5.877, 4.573, 8.207], [1.422, 7.485, 7.547], [8.718, 2.178, 2.103], [4.024, 6.845, 9.691], [7.969, 5.43, 3.115], [6.705, 1.841, 9.592], [4.17, 3.743, 0.111], [2.192, 6.468, 2.342], [8.42, 6.651, 8.084], [4.637, 5.239, 2.667], [3.209, 9.851, 8.073], [8.236, 8.954, 6.767]], "N": [[8.21, 7.085, 4.063], [0.798, 2.364, 7.911], [6.239, 8.79, 2.953], [1.969, 0.333, 9.519], [1.01, 5.305, 1.533], [0.934, 7.978, 1.642], [8.644, 3.673, 3.143], [8.965, 0.382, 2.711], [5.474, 6.764, 5.058], [1.949, 1.211, 5.007], [2.459, 3.166, 0.192], [4.118, 1.354, 3.118], [0.701, 8.578, 4.45], [6.943, 1.606, 1.577], [2.596, 6.636, 6.322], [3.068, 6.02, 3.893], [3.516, 8.777, 4.603], [9.474, 7.451, 6.716]], "O": [[1.71, 0.392, 2.569], [1.897, 3.082, 2.895], [1.986, 9.139, 6.91], [5.284, 4.423, 6.616], [6.726, 2.204, 4.319], [2.385, 7.635, 9.257], [9.845, 6.739, 9.161], [7.379, 5.363, 8.322], [8.059, 2.334, 8.621], [8.786, 2.822, 5.988], [6.005, 0.346, 9.108], [5.558, 3.082, 9.135], [4.427, 5.274, 9.041], [8.417, 6.3, 1.454], [7.31, 8.139, 8.085], [3.478, 1.571, 7.45], [7.355, 4.767, 4.976], [7.722, 8.788, 0.888], [6.277, 5.958, 2.462], [5.675, 7.525, 0.113], [9.065, 0.463, 7.102], [2.261, 3.959, 5.696], [5.047, 4.182, 4.052], [7.049, 9.015, 5.542], [3.532, 8.76, 1.403], [0.234, 2.495, 0.878], [4.467, 8.543, 8.124], [0.504, 5.775, 4.746], [4.818, 3.716, 1.736], [3.672, 6.175, 1.428]], "Si": [[6.741, 7.9, 4.443], [2.117, 8.851, 0.583], [5.947, 8.691, 8.834], [3.772, 7.154, 5.106], [7.434, 9.871, 2.061], [0.42, 9.282, 2.892], [7.943, 3.204, 4.645], [1.395, 3.655, 1.435], [1.408, 1.969, 9.461], [2.042, 5.456, 5.201], [5.758, 5.029, 5.251], [9.617, 7.213, 5.001], [2.449, 1.636, 3.415], [2.018, 9.402, 5.256], [0.032, 6.536, 0.892], [9.062, 2.03, 7.41]], "Ti": [[2.165, 2.363, 6.542], [4.363, 9.433, 2.983]]}}, "run_times": ["a learned potential's quench at 7 K/ps in LAMMPS, 4 melts to a run, 4 runs (398 to 401 atoms): 5,372 to 5,714 s each on 4 vCPUs (AMD EPYC).", "a learned potential's quench of 6 small cells in LAMMPS (80 atoms): 201 s on 4 vCPUs (AMD EPYC).", "r²SCAN relaxation, 6 runs (78 to 80 atoms): 27 to 66 s each on 16 vCPUs (Intel Xeon).", "r²SCAN single point, 6 runs (78 to 80 atoms): 7 to 15 s each on 16 vCPUs (AMD EPYC, Intel Xeon).", "HSE06 single point, 6 runs (78 to 80 atoms): 14 to 33 s each on 16 vCPUs (Intel Xeon)."]}